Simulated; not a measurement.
{"formula": "Ba3LaInS6", "space_group": "R-3c", "property": "orbital make-up of the electronic states", "method": {"name": "r²SCAN+rVV10, with Löwdin's projections of the states", "program": "our DFT code", "known_error": "In our tests on 61 crystals, our DFT code and VASP agreed within 0.05 eV on a centre and 1 point on a share nine times in ten, but another choice of orbitals often changes a share by 10 to 60% of itself, and typically moves a centre by 0.1 eV, or by 0.3 for an early metal's d and 0.7 for a metal's p."}, "notes": ["Our DFT code projects the states on free atoms' orbitals, made orthogonal by Löwdin's method, and our own script averages over energy, so counts and shares are approximate.", "A shell's centre is the mean energy of the middle 80% of its filled states, over all its element's atoms, and its marks are the means around their 10% and 90% points. Its count includes its share of the bonds, so a formally empty shell has one too.", "Energies are from the valence-band top, and states are counted down to −12 eV, or −17 for Ba 5p, La 5d, In 5s, In 5p and S 3p. A shell may have gaps between its marks, so its centre is a mean and needn't be a level. Weight in a distant band can pull a mark far out, and the centre too.", "The shares of the highest filled and the lowest empty state are means over any states that are degenerate with them. Those within 0.3 eV can differ, since a flatter band nearby can outweigh that state.", "The rest of the states lies in shells that aren't named, such as most elements' outer s, or in no orbital, as between the atoms. Most metals' empty p shells aren't projected on, so their neighbours' counts and shares take in part of that weight.", "The empty d shell of Ba is projected on for the shares, and not for the counts.", "The d shells of Ba and La are wide enough to take in part of the neighbours' states, so their weight in the filled states can be too high.", "The f shell of La is empty in the free atom, so its count is mixed in from other states, and its weight in the filled states depends much on the projection.", "r²SCAN puts the empty f levels of La too low, so their share of the lowest empty states can be too high.", "These states are calculated without spin–orbit coupling, which would split Ba 5p and In 5p.", "The remaining notes are on the crystal's structure and ground state.", "The gap in r²SCAN+rVV10 is typically 20 to 30% too narrow, by our tests."], "values": {"filled_shells": {"Ba 5p": {"electrons_per_atom": 6.0, "centre_eV": -11.73, "lower_mark_eV": -12.4, "upper_mark_eV": -10.5}, "La 5d": {"electrons_per_atom": 1.8, "centre_eV": null, "lower_mark_eV": null, "upper_mark_eV": -0.8}, "La 4f": {"electrons_per_atom": 0.2, "centre_eV": -0.88, "lower_mark_eV": -4.1, "upper_mark_eV": -0.2}, "In 5s": {"electrons_per_atom": 0.9, "centre_eV": -5.76, "lower_mark_eV": -12.0, "upper_mark_eV": -4.6}, "In 5p": {"electrons_per_atom": 1.7, "centre_eV": null, "lower_mark_eV": null, "upper_mark_eV": -1.9}, "S 3p": {"electrons_per_atom": 5.1, "centre_eV": -1.27, "lower_mark_eV": -3.0, "upper_mark_eV": -0.3}}, "shares_within_0.3_eV_of_the_valence_band_top_percent": {"S 3p": 91, "Ba 5d": 4, "La 4f": 1, "La 5d": 1, "the rest": 3}, "shares_within_0.3_eV_of_the_conduction_band_bottom_percent": {"Ba 5d": 28, "In 5s": 25, "La 5d": 15, "S 3p": 13, "La 4f": 3, "the rest": 15}, "shares_of_the_highest_filled_state_percent": {"S 3p": 94, "Ba 5d": 3, "the rest": 3}, "shares_of_the_lowest_empty_state_percent": {"In 5s": 38, "S 3p": 10, "Ba 5d": 10, "La 5d": 8, "La 4f": 1, "the rest": 33}}, "structure": {"cell": {"a": 12.141, "c": 14.146}, "sites": [["Ba", "18e", 0.3788, 0, 0.25], ["La", "6a", 0, 0, 0.25], ["In", "6b", 0, 0, 0], ["S", "36f", 0.0274, 0.1869, 0.388]], "relaxed_in": "r²SCAN+rVV10", "starting_structure": "a guess, made by putting other elements into another crystal's structure, and relaxing or resizing it with learned potentials"}, "ground_state": {"method": "r²SCAN+rVV10", "program": "our DFT code", "energy_above_hull_meV_per_atom": 0, "magnetic_order": "none"}, "notes_on_the_results": {"notes": ["Part of La 5d lies far down, among the s bands, which pull its lower mark down to −11.1 eV, and can pull its centre too, which comes out at −2.98 eV, so neither is given as a value.", "Part of In 5p lies far down, among the s bands, which pull its lower mark down to −12.6 eV, and can pull its centre too, which comes out at −5.92 eV, so neither is given as a value.", "The highest energy at which Ba 5p holds most of the states is −11.14 eV, with no empty range between that and the next filled states."]}, "run_times": {"this_property": ["Our DFT code, r²SCAN+rVV10 single point with density of states, 2 runs (22 atoms, 3×3×3 k-mesh, 7×7×7 k-mesh for the density of states): 33 to 37 s each on 16 vCPUs (AMD EPYC).", "Of these, the runs added for the analysis of the shells (methods run: r²SCAN+rVV10) used 9.9 vCPU-minutes.", "Of these, the runs added for the analysis of the band edges (methods run: r²SCAN+rVV10) used 8.8 vCPU-minutes.", "A calculation may also rest on runs that weren't added for it."]}}